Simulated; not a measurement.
{"property": "migration barrier, by several methods", "host": "Si", "host_structure": "diamond-cubic", "defect": "interstitial Au", "charge": 1, "unpaired_electrons": 0, "definition": "The highest point of the lowest path that was found on which the guest can travel without end in at least one direction, counted from the defect's lowest form (a form is a relaxed local minimum), at a fixed charge and spin. As for diffusion in equilibrium, the path needn't pass through that form, though a guest that starts there has to get out of it first. The guest may take a host atom's site while that atom stays beside it (within 3.3 Å for the lowest form, unless the path has a lower one, and about 4.7 Å on the way, or 0.3 Å more in the larger cell). It leaves out the energy to form the defect, and any trapping at others. That path is r²SCAN's, for travel in all three dimensions. A rough first look in r²SCAN tried the charges +1, 0 and −1. This one was taken as the lowest of those over part of the gap. It needn't be the stable one at a given Fermi level.", "in_every_method": "The structures are r²SCAN's, in fixed supercells on the host's r²SCAN lattice, and the other methods' values are at those. A method shares the doubts of those that it builds on. There is no zero-point, thermal or spin–orbit term, and the two functionals have no added dispersion term. The values are for supercells with no spin polarisation, and a state with opposite moments on two parts of the defect can be lower. A charged cell has a uniform background, and no correction, which would nearly cancel in a barrier.", "check_against_measurements": "The measured barriers were of guests and vacancies, mostly in silicon, all under 2.1 eV, and none of a halogen. RPA+ and CCSD(T) came no nearer than r²SCAN. The search can miss a lower form or path, which no later method would mend, and a measured barrier can include trapping or be along a harder direction.", "methods": [{"method": "r²SCAN", "program": "dft", "how": "Plane-wave PAW DFT, on the host's r²SCAN lattice, with the supercell fixed and all atoms free. Forms were relaxed from many starts and joined by climbing-image elastic bands, in r²SCAN at 420 eV, in 64 sites with 2×2×2 k-points. The search then went on from its low forms and hops in 216 sites with one mean-value k-point. In all it took 43 relaxations and 14 bands in r²SCAN. r²SCAN's barrier is from single points on the deciding structures, at 520 eV with 2×2×2 k-points. Those runs were made earlier, and aren't among the times below.", "known_error": "It missed 20 measured barriers in covalent semiconductors by 0.11 eV on average (at worst 0.75 too low).", "barrier_eV": 0.16}, {"method": "HSE06", "program": "dft", "how": "r²SCAN's value, plus the change from r²SCAN to HSE06 in self-consistent single points, in 64 sites at 520 eV with 2×2×2 k-points.", "known_error": "It missed 20 measured barriers in covalent semiconductors by 0.14 eV on average (at worst 0.76 too low).", "barrier_eV": 0.11}, {"method": "RPA+ on r²SCAN's orbitals", "program": "dft", "how": "r²SCAN's value, plus the change from r²SCAN to exact exchange with random-phase correlation and a local short-range correction, evaluated once on r²SCAN's orbitals. That is for the whole cell of 64 sites at 500 eV, without the cores' correlation, at the one k-point (½, ½, 0).", "known_error": "It missed 19 measured barriers in covalent semiconductors by 0.11 eV on average (at worst 0.78 too low). Another k-point moved its change by up to 0.24 eV in a test with a small gap, and by 0.03 or less in four others.", "barrier_eV": 0.14, "each_run_with_its_scf": ["5.6 minutes on 32 vCPUs, with 14 GiB", "6.3 minutes on 32 vCPUs, with 14 GiB"]}, {"method": "RPA+ on HSE06's orbitals", "program": "dft", "how": "HSE06's value, plus the change from HSE06 to exact exchange with random-phase correlation and a local short-range correction, evaluated once on HSE06's orbitals. That is for the whole cell of 64 sites at 500 eV, without the cores' correlation, at the one k-point (½, ½, 0).", "known_error": "It missed 20 measured barriers in covalent semiconductors by 0.11 eV on average (at worst 0.77 too low). Other k-points moved its change by up to 0.05 eV in five hops in Si and Ge.", "barrier_eV": 0.12, "each_run_with_its_scf": ["6.6 minutes on 32 vCPUs, with 18 GiB", "6.9 minutes on 32 vCPUs, with 18 GiB"]}, {"method": "CCSD(T) embedded in RPA+", "program": "dft", "how": "The value in RPA+ on HSE06's orbitals, plus the change when coupled cluster with singles, doubles and perturbative triples replaces it for 62 electrons on and around 1 Au and 7 Si, in the same cell and at the same k-point. It keeps about 8 to 11 virtual natural orbitals for each occupied one, with an MP2 correction for more. The rest of the crystal stays in RPA+.", "known_error": "It missed 20 measured barriers in covalent semiconductors by 0.11 eV on average (at worst 0.73 too low). A larger region or more virtual orbitals moved it by up to 0.03 eV in five simple closed-shell hops.", "barrier_eV": 0.08, "each_run_with_its_scf_and_rpa": ["31.2 minutes on 32 vCPUs, with 39 GiB", "31.0 minutes on 32 vCPUs, with 39 GiB"]}], "warnings_in_those_runs": {"correlation_precision": "With these settings, the correlated method runs partly below double precision."}, "structures": {"about": "r²SCAN's places in the smaller cell, in Å, of the atoms near the change, at the minimum and then at the saddle, where like atoms are paired by nearness. The saddle needn't lie beside the minimum, so the arrows needn't show a single hop, and an atom's periodic image may be nearer to the guest than the place that is shown. A star marks CCSD(T)'s region.", "unit_cell_ang": [[5.444, 0.0, 0.0], [0.0, 5.444, 0.0], [0.0, 0.0, 5.444]], "supercell_ang": [[0.0, -10.888, 0.0], [-10.888, 0.0, 0.0], [0.0, 0.0, -10.888]], "atoms": ["Au* 0.00 0.00 0.00 → -0.64 -0.63 0.63", "Si* -0.74 -0.74 -2.21 → -0.68 -0.68 -2.10", "Si* 0.75 0.74 2.21 → 0.76 0.76 2.13", "Si* -0.74 2.21 0.74 → -0.68 2.10 0.68", "Si* -2.21 0.75 -0.74 → -2.14 0.77 -0.77", "Si* 0.74 -2.21 -0.74 → 0.77 -2.13 -0.76", "Si* 2.21 -0.74 0.74 → 2.10 -0.69 0.68", "Si* -2.01 -2.01 2.01 → -2.09 -2.10 2.10", "Si -3.44 -0.67 0.67 → -3.46 -0.67 0.67", "Si -0.67 -3.44 0.67 → -0.67 -3.46 0.67", "Si -0.67 -0.67 3.44 → -0.67 -0.67 3.46"]}, "run_times": ["r²SCAN single point, in the DFT code, 2 runs (65 atoms): 15 s each on 16 vCPUs (AMD EPYC).", "HSE06 single point, in the DFT code, 2 runs (65 atoms): 65 to 66 s each on 16 vCPUs (AMD EPYC).", "RPA+ single point on r²SCAN's orbitals, in the DFT code, 2 runs (65 atoms): 337 to 383 s each on 32 vCPUs (AMD EPYC).", "RPA+ single point on HSE06's orbitals, in the DFT code, 2 runs (65 atoms): 397 to 415 s each on 32 vCPUs (AMD EPYC).", "CCSD(T) within RPA+ single point on HSE06's orbitals, in the DFT code, 2 runs (65 atoms): 1,863 to 1,872 s each on 32 vCPUs (AMD EPYC)."]}